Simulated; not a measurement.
{"series": "Grain boundaries in WC (WC type): twins by 180° about the boundary's normal", "what_changes": "the plane", "about": "These values are gathered from the members' own records, and the series may have further members that aren't given here. A pair of members is compared in the methods that have both. The methods disagree on it if two put it in opposite orders, each by more than any stated margin, and it's otherwise too close to tell if one is within that margin. Signs are counted likewise. A percentage is null where the mean size is within the margin. Agreement between methods doesn't show that they're right.", "quantities": [{"quantity": "the boundary's energy, in J/m²", "methods_and_checks": [{"for": ["(0001) twin boundary", "(10-13) twin boundary", "(20-23) twin boundary", "(30-34) twin boundary"], "about": "DFT at 0 K in the DFT code, on the lowest form that a search with potentials found, but for any that was set aside. r²SCAN relaxed it, and PBEsol and RPBE are single points, scaled to their own bulk volumes. The boundary has the crystal's own composition. The parted faces keep the boundary's repeat, or a small multiple of it, with no larger reconstruction, and may keep part of the boundary. A larger repeat or a further search may find a weaker cut. Our energies of conducting compounds' boundaries have no lab check, as we found no usable measurement."}, {"for": ["(10-11) twin boundary", "(11-20) twin boundary", "(11-21) twin boundary", "(10-12) twin boundary", "(20-21) twin boundary", "(11-22) twin boundary", "Σ7 (21-30) twin boundary", "(21-31) twin boundary", "(30-31) twin boundary", "(11-23) twin boundary", "(21-32) twin boundary", "(30-32) twin boundary", "(22-41) twin boundary", "Σ13 (31-40) twin boundary", "(10-14) twin boundary", "(31-41) twin boundary", "(21-33) twin boundary", "(11-24) twin boundary", "(31-42) twin boundary", "(40-41) twin boundary", "Σ19 (32-50) twin boundary", "(22-43) twin boundary", "(21-34) twin boundary", "(32-51) twin boundary", "(31-43) twin boundary", "Σ7 (41-50) twin boundary", "(41-51) twin boundary", "(32-52) twin boundary", "(40-43) twin boundary", "(41-52) twin boundary", "(31-44) twin boundary", "(32-53) twin boundary", "(33-61) twin boundary", "(41-53) twin boundary", "(42-61) twin boundary", "(33-62) twin boundary"], "about": "DFT at 0 K in the DFT code, on the lowest form that a search with potentials found, but for any that was set aside. r²SCAN relaxed it, and PBEsol and RPBE are single points, scaled to their own bulk volumes. The boundary has the crystal's own composition. The parted faces keep the boundary's repeat, with no larger reconstruction, and may keep part of the boundary. A larger repeat or a further search may find a weaker cut. Our energies of conducting compounds' boundaries have no lab check, as we found no usable measurement."}], "members": [{"member": "(0001) twin boundary", "r²SCAN": 0.751, "PBEsol": 0.67, "RPBE": 0.704}, {"member": "(10-11) twin boundary", "r²SCAN": 2.141, "PBEsol": 2.173, "RPBE": 1.932}, {"member": "(11-20) twin boundary", "r²SCAN": 2.794, "PBEsol": 2.752, "RPBE": 2.536}, {"member": "(11-21) twin boundary", "r²SCAN": 2.801, "PBEsol": 2.684, "RPBE": 2.52}, {"member": "(10-12) twin boundary", "r²SCAN": 2.43, "PBEsol": 2.373, "RPBE": 2.193}, {"member": "(20-21) twin boundary", "r²SCAN": 2.757, "PBEsol": 2.622, "RPBE": 2.501}, {"member": "(11-22) twin boundary", "r²SCAN": 3.579, "PBEsol": 3.556, "RPBE": 3.337}, {"member": "Σ7 (21-30) twin boundary", "r²SCAN": 3.196, "PBEsol": 3.203, "RPBE": 2.936}, {"member": "(21-31) twin boundary", "r²SCAN": 3.71, "PBEsol": 3.751, "RPBE": 3.395}, {"member": "(10-13) twin boundary", "r²SCAN": 2.813, "PBEsol": 2.776, "RPBE": 2.585}, {"member": "(30-31) twin boundary", "r²SCAN": 3.394, "PBEsol": 3.314, "RPBE": 3.078}, {"member": "(11-23) twin boundary", "r²SCAN": 4.073, "PBEsol": 4.058, "RPBE": 3.737}, {"member": "(21-32) twin boundary", "r²SCAN": 3.679, "PBEsol": 3.677, "RPBE": 3.371}, {"member": "(20-23) twin boundary", "r²SCAN": 3.346, "PBEsol": 3.302, "RPBE": 3.065}, {"member": "(30-32) twin boundary", "r²SCAN": 3.554, "PBEsol": 3.47, "RPBE": 3.246}, {"member": "(22-41) twin boundary", "r²SCAN": 4.178, "PBEsol": 4.205, "RPBE": 3.84}, {"member": "Σ13 (31-40) twin boundary", "r²SCAN": 3.315, "PBEsol": 3.31, "RPBE": 3.033}, {"member": "(10-14) twin boundary", "note": "With all its atoms free, an earlier cleaved cell's thin grains or its second boundary changed. So the half of this one around that boundary was held, which can leave the work a few per cent high.", "r²SCAN": 3.278, "PBEsol": 3.285, "RPBE": 3.012}, {"member": "(31-41) twin boundary", "r²SCAN": 3.717, "PBEsol": 3.724, "RPBE": 3.423}, {"member": "(21-33) twin boundary", "r²SCAN": 3.857, "PBEsol": 3.868, "RPBE": 3.561}, {"member": "(11-24) twin boundary", "note": "Few or none of the search's random starts led straight to this form, so a lower one may well exist.", "r²SCAN": 3.775, "PBEsol": 3.636, "RPBE": 3.445}, {"member": "(31-42) twin boundary", "r²SCAN": 3.815, "PBEsol": 3.833, "RPBE": 3.54}, {"member": "(40-41) twin boundary", "note": "Few or none of the search's random starts led straight to this form, so a lower one may well exist.", "r²SCAN": 3.264, "PBEsol": 3.291, "RPBE": 3.01}, {"member": "Σ19 (32-50) twin boundary", "r²SCAN": 3.683, "PBEsol": 3.67, "RPBE": 3.372}, {"member": "(22-43) twin boundary", "r²SCAN": 4.278, "PBEsol": 4.304, "RPBE": 3.921}, {"member": "(21-34) twin boundary", "r²SCAN": 4.12, "PBEsol": 4.131, "RPBE": 3.794}, {"member": "(32-51) twin boundary", "note": "Few or none of the search's random starts led straight to this form, so a lower one may well exist.", "r²SCAN": 4.222, "PBEsol": 4.293, "RPBE": 3.864}, {"member": "(31-43) twin boundary", "r²SCAN": 3.617, "PBEsol": 3.606, "RPBE": 3.313}, {"member": "Σ7 (41-50) twin boundary", "r²SCAN": 3.262, "PBEsol": 3.254, "RPBE": 3.014}, {"member": "(30-34) twin boundary", "note": "Few or none of the search's random starts led straight to this form, so a lower one may well exist.", "r²SCAN": 3.455, "PBEsol": 3.486, "RPBE": 3.172}, {"member": "(41-51) twin boundary", "r²SCAN": 3.892, "PBEsol": 3.956, "RPBE": 3.58}, {"member": "(32-52) twin boundary", "r²SCAN": 3.666, "PBEsol": 3.704, "RPBE": 3.37}, {"member": "(40-43) twin boundary", "r²SCAN": 3.666, "PBEsol": 3.636, "RPBE": 3.348}, {"member": "(41-52) twin boundary", "r²SCAN": 3.919, "PBEsol": 3.917, "RPBE": 3.605}, {"member": "(31-44) twin boundary", "r²SCAN": 3.956, "PBEsol": 3.931, "RPBE": 3.639}, {"member": "(32-53) twin boundary", "r²SCAN": 3.97, "PBEsol": 4.001, "RPBE": 3.664}, {"member": "(33-61) twin boundary", "r²SCAN": 4.331, "PBEsol": 4.407, "RPBE": 3.968}, {"member": "(41-53) twin boundary", "r²SCAN": 4.048, "PBEsol": 4.058, "RPBE": 3.747}, {"member": "(42-61) twin boundary", "note": "Few or none of the search's random starts led straight to this form, so a lower one may well exist.", "r²SCAN": 4.102, "PBEsol": 4.175, "RPBE": 3.764}, {"member": "(33-62) twin boundary", "r²SCAN": 4.068, "PBEsol": 4.129, "RPBE": 3.742}], "agreement": {"margin": 0.02, "all methods": {"on_each_member's_sign": {"agree": 40, "disagree": 0}, "on_each_pair's_order": {"agree": 737, "disagree": 10, "too_close_to_tell": 33}}, "PBEsol against r²SCAN": {"on_each_member's_sign": {"agree": 40, "disagree": 0}, "on_each_pair's_order": {"agree": 743, "disagree": 7, "too_close_to_tell": 30}, "mean_difference": -0.00703, "mean_absolute_difference_as_percent_of_the_mean_size": 1.2, "mean_absolute_difference_in_changes_between_members_as_percent_of_their_mean_size": 8.7}, "RPBE against r²SCAN": {"on_each_member's_sign": {"agree": 40, "disagree": 0}, "on_each_pair's_order": {"agree": 755, "disagree": 1, "too_close_to_tell": 24}, "mean_difference": -0.29, "mean_absolute_difference_as_percent_of_the_mean_size": 8.3, "mean_absolute_difference_in_changes_between_members_as_percent_of_their_mean_size": 7.6}}}, {"quantity": "the work of separation, in J/m²", "methods_and_checks": [{"for": ["(0001) twin boundary", "(10-13) twin boundary", "(20-23) twin boundary", "(30-34) twin boundary"], "about": "DFT at 0 K in the DFT code, on the lowest form that a search with potentials found, but for any that was set aside. r²SCAN relaxed it, and PBEsol and RPBE are single points, scaled to their own bulk volumes. The boundary has the crystal's own composition. The parted faces keep the boundary's repeat, or a small multiple of it, with no larger reconstruction, and may keep part of the boundary. A larger repeat or a further search may find a weaker cut. Our energies of conducting compounds' boundaries have no lab check, as we found no usable measurement."}, {"for": ["(10-11) twin boundary", "(11-20) twin boundary", "(11-21) twin boundary", "(10-12) twin boundary", "(20-21) twin boundary", "(11-22) twin boundary", "Σ7 (21-30) twin boundary", "(21-31) twin boundary", "(30-31) twin boundary", "(11-23) twin boundary", "(21-32) twin boundary", "(30-32) twin boundary", "(22-41) twin boundary", "Σ13 (31-40) twin boundary", "(10-14) twin boundary", "(31-41) twin boundary", "(21-33) twin boundary", "(11-24) twin boundary", "(31-42) twin boundary", "(40-41) twin boundary", "Σ19 (32-50) twin boundary", "(22-43) twin boundary", "(21-34) twin boundary", "(32-51) twin boundary", "(31-43) twin boundary", "Σ7 (41-50) twin boundary", "(41-51) twin boundary", "(32-52) twin boundary", "(40-43) twin boundary", "(41-52) twin boundary", "(31-44) twin boundary", "(32-53) twin boundary", "(33-61) twin boundary", "(41-53) twin boundary", "(42-61) twin boundary", "(33-62) twin boundary"], "about": "DFT at 0 K in the DFT code, on the lowest form that a search with potentials found, but for any that was set aside. r²SCAN relaxed it, and PBEsol and RPBE are single points, scaled to their own bulk volumes. The boundary has the crystal's own composition. The parted faces keep the boundary's repeat, with no larger reconstruction, and may keep part of the boundary. A larger repeat or a further search may find a weaker cut. Our energies of conducting compounds' boundaries have no lab check, as we found no usable measurement."}], "members": [{"member": "(0001) twin boundary", "r²SCAN": 8.18, "PBEsol": 8.98, "RPBE": 7.17}, {"member": "(10-11) twin boundary", "r²SCAN": 5.95, "PBEsol": 6.25, "RPBE": 5.17}, {"member": "(11-20) twin boundary", "r²SCAN": 5.26, "PBEsol": 5.6, "RPBE": 4.49}, {"member": "(11-21) twin boundary", "r²SCAN": 6.26, "PBEsol": 6.74, "RPBE": 5.45}, {"member": "(10-12) twin boundary", "r²SCAN": 6.79, "PBEsol": 7.34, "RPBE": 5.96}, {"member": "(20-21) twin boundary", "r²SCAN": 5.1, "PBEsol": 5.52, "RPBE": 4.33}, {"member": "(11-22) twin boundary", "r²SCAN": 4.94, "PBEsol": 5.37, "RPBE": 4.16}, {"member": "Σ7 (21-30) twin boundary", "r²SCAN": 5.05, "PBEsol": 5.26, "RPBE": 4.23}, {"member": "(21-31) twin boundary", "r²SCAN": 4.94, "PBEsol": 5.28, "RPBE": 4.18}, {"member": "(10-13) twin boundary", "r²SCAN": 6.04, "PBEsol": 6.62, "RPBE": 5.18}, {"member": "(30-31) twin boundary", "r²SCAN": 4.58, "PBEsol": 4.92, "RPBE": 3.86}, {"member": "(11-23) twin boundary", "r²SCAN": 4.98, "PBEsol": 5.44, "RPBE": 4.23}, {"member": "(21-32) twin boundary", "r²SCAN": 5.07, "PBEsol": 5.42, "RPBE": 4.3}, {"member": "(20-23) twin boundary", "r²SCAN": 5.03, "PBEsol": 5.54, "RPBE": 4.28}, {"member": "(30-32) twin boundary", "r²SCAN": 4.42, "PBEsol": 4.84, "RPBE": 3.74}, {"member": "(22-41) twin boundary", "r²SCAN": 4.48, "PBEsol": 4.81, "RPBE": 3.73}, {"member": "Σ13 (31-40) twin boundary", "r²SCAN": 4.86, "PBEsol": 5.1, "RPBE": 4.1}, {"member": "(10-14) twin boundary", "note": "With all its atoms free, an earlier cleaved cell's thin grains or its second boundary changed. So the half of this one around that boundary was held, which can leave the work a few per cent high.", "r²SCAN": 5.55, "PBEsol": 5.97, "RPBE": 4.7}, {"member": "(31-41) twin boundary", "r²SCAN": 4.74, "PBEsol": 5.04, "RPBE": 3.96}, {"member": "(21-33) twin boundary", "r²SCAN": 4.69, "PBEsol": 5.06, "RPBE": 3.96}, {"member": "(11-24) twin boundary", "note": "Few or none of the search's random starts led straight to this form, so a lower one may well exist.", "r²SCAN": 5.13, "PBEsol": 5.85, "RPBE": 4.39}, {"member": "(31-42) twin boundary", "r²SCAN": 4.68, "PBEsol": 4.99, "RPBE": 3.88}, {"member": "(40-41) twin boundary", "note": "Few or none of the search's random starts led straight to this form, so a lower one may well exist.", "r²SCAN": 4.74, "PBEsol": 4.95, "RPBE": 3.96}, {"member": "Σ19 (32-50) twin boundary", "r²SCAN": 4.56, "PBEsol": 4.82, "RPBE": 3.8}, {"member": "(22-43) twin boundary", "r²SCAN": 4.44, "PBEsol": 4.78, "RPBE": 3.73}, {"member": "(21-34) twin boundary", "r²SCAN": 4.78, "PBEsol": 5.2, "RPBE": 4.04}, {"member": "(32-51) twin boundary", "note": "Few or none of the search's random starts led straight to this form, so a lower one may well exist.", "r²SCAN": 4.31, "PBEsol": 4.58, "RPBE": 3.58}, {"member": "(31-43) twin boundary", "r²SCAN": 5.02, "PBEsol": 5.38, "RPBE": 4.27}, {"member": "Σ7 (41-50) twin boundary", "r²SCAN": 4.87, "PBEsol": 5.11, "RPBE": 4.09}, {"member": "(30-34) twin boundary", "note": "Few or none of the search's random starts led straight to this form, so a lower one may well exist.", "r²SCAN": 4.93, "PBEsol": 5.34, "RPBE": 4.2}, {"member": "(41-51) twin boundary", "r²SCAN": 4.39, "PBEsol": 4.65, "RPBE": 3.66}, {"member": "(32-52) twin boundary", "r²SCAN": 5.18, "PBEsol": 5.49, "RPBE": 4.38}, {"member": "(40-43) twin boundary", "r²SCAN": 4.36, "PBEsol": 4.74, "RPBE": 3.7}, {"member": "(41-52) twin boundary", "r²SCAN": 4.45, "PBEsol": 4.76, "RPBE": 3.69}, {"member": "(31-44) twin boundary", "r²SCAN": 4.5, "PBEsol": 4.91, "RPBE": 3.81}, {"member": "(32-53) twin boundary", "r²SCAN": 4.86, "PBEsol": 5.19, "RPBE": 4.09}, {"member": "(33-61) twin boundary", "r²SCAN": 4.2, "PBEsol": 4.49, "RPBE": 3.51}, {"member": "(41-53) twin boundary", "r²SCAN": 4.46, "PBEsol": 4.82, "RPBE": 3.71}, {"member": "(42-61) twin boundary", "note": "Few or none of the search's random starts led straight to this form, so a lower one may well exist.", "r²SCAN": 4.19, "PBEsol": 4.4, "RPBE": 3.47}, {"member": "(33-62) twin boundary", "r²SCAN": 4.62, "PBEsol": 4.9, "RPBE": 3.86}], "agreement": {"margin": 0.04, "all methods": {"on_each_member's_sign": {"agree": 40, "disagree": 0}, "on_each_pair's_order": {"agree": 704, "disagree": 10, "too_close_to_tell": 66}}, "PBEsol against r²SCAN": {"on_each_member's_sign": {"agree": 40, "disagree": 0}, "on_each_pair's_order": {"agree": 712, "disagree": 10, "too_close_to_tell": 58}, "mean_difference": 0.372, "mean_absolute_difference_as_percent_of_the_mean_size": 7.5, "mean_absolute_difference_in_changes_between_members_as_percent_of_their_mean_size": 18.4}, "RPBE against r²SCAN": {"on_each_member's_sign": {"agree": 40, "disagree": 0}, "on_each_pair's_order": {"agree": 726, "disagree": 0, "too_close_to_tell": 54}, "mean_difference": -0.765, "mean_absolute_difference_as_percent_of_the_mean_size": 15.3, "mean_absolute_difference_in_changes_between_members_as_percent_of_their_mean_size": 8.1}}}, {"quantity": "the excess volume, in Å³/Å²", "methods_and_checks": [{"for": ["(0001) twin boundary", "(10-13) twin boundary", "(20-23) twin boundary", "(30-34) twin boundary"], "about": "DFT at 0 K in the DFT code, on the lowest form that a search with potentials found, but for any that was set aside. r²SCAN relaxed it, and PBEsol and RPBE are single points, scaled to their own bulk volumes. The boundary has the crystal's own composition. The parted faces keep the boundary's repeat, or a small multiple of it, with no larger reconstruction, and may keep part of the boundary. A larger repeat or a further search may find a weaker cut. Our energies of conducting compounds' boundaries have no lab check, as we found no usable measurement."}, {"for": ["(10-11) twin boundary", "(11-20) twin boundary", "(11-21) twin boundary", "(10-12) twin boundary", "(20-21) twin boundary", "(11-22) twin boundary", "Σ7 (21-30) twin boundary", "(21-31) twin boundary", "(30-31) twin boundary", "(11-23) twin boundary", "(21-32) twin boundary", "(30-32) twin boundary", "(22-41) twin boundary", "Σ13 (31-40) twin boundary", "(10-14) twin boundary", "(31-41) twin boundary", "(21-33) twin boundary", "(11-24) twin boundary", "(31-42) twin boundary", "(40-41) twin boundary", "Σ19 (32-50) twin boundary", "(22-43) twin boundary", "(21-34) twin boundary", "(32-51) twin boundary", "(31-43) twin boundary", "Σ7 (41-50) twin boundary", "(41-51) twin boundary", "(32-52) twin boundary", "(40-43) twin boundary", "(41-52) twin boundary", "(31-44) twin boundary", "(32-53) twin boundary", "(33-61) twin boundary", "(41-53) twin boundary", "(42-61) twin boundary", "(33-62) twin boundary"], "about": "DFT at 0 K in the DFT code, on the lowest form that a search with potentials found, but for any that was set aside. r²SCAN relaxed it, and PBEsol and RPBE are single points, scaled to their own bulk volumes. The boundary has the crystal's own composition. The parted faces keep the boundary's repeat, with no larger reconstruction, and may keep part of the boundary. A larger repeat or a further search may find a weaker cut. Our energies of conducting compounds' boundaries have no lab check, as we found no usable measurement."}], "members": [{"member": "(0001) twin boundary", "r²SCAN": -0.1}, {"member": "(10-11) twin boundary", "r²SCAN": 0.24}, {"member": "(11-20) twin boundary", "r²SCAN": 0.08}, {"member": "(11-21) twin boundary", "r²SCAN": 0.16}, {"member": "(10-12) twin boundary", "r²SCAN": 0.14}, {"member": "(20-21) twin boundary", "r²SCAN": -0.01}, {"member": "(11-22) twin boundary", "r²SCAN": 0.13}, {"member": "Σ7 (21-30) twin boundary", "r²SCAN": 0.12}, {"member": "(21-31) twin boundary", "r²SCAN": 0.34}, {"member": "(10-13) twin boundary", "r²SCAN": 0.07}, {"member": "(30-31) twin boundary", "r²SCAN": 0.23}, {"member": "(11-23) twin boundary", "r²SCAN": 0.26}, {"member": "(21-32) twin boundary", "r²SCAN": 0.23}, {"member": "(20-23) twin boundary", "r²SCAN": 0.12}, {"member": "(30-32) twin boundary", "r²SCAN": 0.13}, {"member": "(22-41) twin boundary", "r²SCAN": 0.27}, {"member": "Σ13 (31-40) twin boundary", "r²SCAN": 0.16}, {"member": "(10-14) twin boundary", "note": "With all its atoms free, an earlier cleaved cell's thin grains or its second boundary changed. So the half of this one around that boundary was held, which can leave the work a few per cent high.", "r²SCAN": 0.12}, {"member": "(31-41) twin boundary"}, {"member": "(21-33) twin boundary", "r²SCAN": 0.26}, {"member": "(11-24) twin boundary", "note": "Few or none of the search's random starts led straight to this form, so a lower one may well exist.", "r²SCAN": 0.11}, {"member": "(31-42) twin boundary", "r²SCAN": 0.18}, {"member": "(40-41) twin boundary", "note": "Few or none of the search's random starts led straight to this form, so a lower one may well exist.", "r²SCAN": 0.15}, {"member": "Σ19 (32-50) twin boundary", "r²SCAN": 0.15}, {"member": "(22-43) twin boundary", "r²SCAN": 0.37}, {"member": "(21-34) twin boundary", "r²SCAN": 0.21}, {"member": "(32-51) twin boundary", "note": "Few or none of the search's random starts led straight to this form, so a lower one may well exist.", "r²SCAN": 0.4}, {"member": "(31-43) twin boundary", "r²SCAN": 0.24}, {"member": "Σ7 (41-50) twin boundary", "r²SCAN": 0.19}, {"member": "(30-34) twin boundary", "note": "Few or none of the search's random starts led straight to this form, so a lower one may well exist.", "r²SCAN": 0.28}, {"member": "(41-51) twin boundary", "r²SCAN": 0.31}, {"member": "(32-52) twin boundary", "r²SCAN": 0.29}, {"member": "(40-43) twin boundary", "r²SCAN": 0.24}, {"member": "(41-52) twin boundary", "r²SCAN": 0.23}, {"member": "(31-44) twin boundary", "r²SCAN": 0.24}, {"member": "(32-53) twin boundary", "r²SCAN": 0.29}, {"member": "(33-61) twin boundary", "r²SCAN": 0.39}, {"member": "(41-53) twin boundary", "r²SCAN": 0.22}, {"member": "(42-61) twin boundary", "note": "Few or none of the search's random starts led straight to this form, so a lower one may well exist.", "r²SCAN": 0.36}, {"member": "(33-62) twin boundary", "r²SCAN": 0.29}]}]}